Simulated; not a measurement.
{"formula": "Ca2NbN3", "space_group": "C2/c", "property": "infrared spectrum", "method": {"name": "r²SCAN, from the harmonic vibrations at Γ and the Born charges", "program": "dft", "known_error": "In our tests of r²SCAN on 200 measured infrared and Raman lines of 41 crystals, half of the frequencies were within 1.6% and nine in ten within 7%, soft ones worst, but no intensity was compared with a measurement."}, "notes": ["By symmetry, the optical modes are 8Ag + 10Bg, seen in Raman spectra alone; and 7Au + 8Bu, seen in infrared spectra alone.", "Only a few kinds of bond are examined in naming a mode's motion, so it may also stretch others.", "The lines are at their harmonic, transverse frequencies, and a negative one is imaginary. Stability away from Γ wasn't calculated. Intensities are areas, averaged over directions and for a mole of the formula as it's written. A relative one has the largest as 100, and is null where symmetry forbids the line. Brackets give the direction of the field that is absorbed. Only the main shares of the kinetic energy are given.", "The remaining notes are on the crystal's structure and ground state.", "The gap in r²SCAN is typically 20 to 30% too narrow, by our tests."], "caution": "Some of these results are doubtful; see the notes after them.", "values": {"infrared_active_lines": 15, "strongest_line_cm-1": 596, "its_intensity_km_per_mol": 2096, "total_intensity_km_per_mol": 9392, "highest_polar_longitudinal_frequency_cm-1": 784, "lines": [{"frequency_cm-1": -14, "symmetry": "Bu (⊥ b)", "relative_intensity": 97, "raman_active": false, "kinetic_energy": "Nb 45%, N 36%, Ca 19%", "motion": "stretches Nb–N"}, {"frequency_cm-1": 108, "symmetry": "Bg", "relative_intensity": null, "raman_active": true, "kinetic_energy": "Nb 84%"}, {"frequency_cm-1": 184, "symmetry": "Ag", "relative_intensity": null, "raman_active": true, "kinetic_energy": "Ca 89%"}, {"frequency_cm-1": 193, "symmetry": "Au (∥ b)", "relative_intensity": 2, "raman_active": false, "kinetic_energy": "Ca 90%"}, {"frequency_cm-1": 209, "symmetry": "Bu (⊥ b)", "relative_intensity": 20, "raman_active": false, "kinetic_energy": "Ca 78%"}, {"frequency_cm-1": 213, "symmetry": "Bg", "relative_intensity": null, "raman_active": true, "kinetic_energy": "Ca 71%, Nb 19%"}, {"frequency_cm-1": 219, "symmetry": "Ag", "relative_intensity": null, "raman_active": true, "kinetic_energy": "Ca 89%"}, {"frequency_cm-1": 230, "symmetry": "Ag", "relative_intensity": null, "raman_active": true, "kinetic_energy": "Nb 58%, Ca 34%"}, {"frequency_cm-1": 239, "symmetry": "Bu (⊥ b)", "relative_intensity": 66, "raman_active": false, "kinetic_energy": "Ca 46%, N 38%, Nb 16%"}, {"frequency_cm-1": 268, "symmetry": "Bg", "relative_intensity": null, "raman_active": true, "kinetic_energy": "Ca 70%, N 16%"}, {"frequency_cm-1": 274, "symmetry": "Bg", "relative_intensity": null, "raman_active": true, "kinetic_energy": "Ca 57%, Nb 28%"}, {"frequency_cm-1": 279, "symmetry": "Au (∥ b)", "relative_intensity": 3, "raman_active": false, "kinetic_energy": "Ca 82%, Nb 15%"}, {"frequency_cm-1": 304, "symmetry": "Bu (⊥ b)", "relative_intensity": 21, "raman_active": false, "kinetic_energy": "Ca 70%, Nb 20%"}, {"frequency_cm-1": 315, "symmetry": "Au (∥ b)", "relative_intensity": 13, "raman_active": false, "kinetic_energy": "Ca 88%"}, {"frequency_cm-1": 315, "symmetry": "Ag", "relative_intensity": null, "raman_active": true, "kinetic_energy": "Ca 75%, Nb 20%"}, {"frequency_cm-1": 316, "symmetry": "Bg", "relative_intensity": null, "raman_active": true, "kinetic_energy": "Ca 76%"}, {"frequency_cm-1": 346, "symmetry": "Bu (⊥ b)", "relative_intensity": 13, "raman_active": false, "kinetic_energy": "N 96%"}, {"frequency_cm-1": 362, "symmetry": "Bg", "relative_intensity": null, "raman_active": true, "kinetic_energy": "N 78%"}, {"frequency_cm-1": 371, "symmetry": "Ag", "relative_intensity": null, "raman_active": true, "kinetic_energy": "N 87%"}, {"frequency_cm-1": 401, "symmetry": "Bu (⊥ b)", "relative_intensity": 3, "raman_active": false, "kinetic_energy": "N 92%"}, {"frequency_cm-1": 408, "symmetry": "Bg", "relative_intensity": null, "raman_active": true, "kinetic_energy": "N 84%"}, {"frequency_cm-1": 431, "symmetry": "Au (∥ b)", "relative_intensity": 0, "raman_active": false, "kinetic_energy": "N 99%", "motion": "stretches Nb–N"}, {"frequency_cm-1": 438, "symmetry": "Ag", "relative_intensity": null, "raman_active": true, "kinetic_energy": "N 99%", "motion": "stretches Nb–N"}, {"frequency_cm-1": 464, "symmetry": "Au (∥ b)", "relative_intensity": 5, "raman_active": false, "kinetic_energy": "N 92%"}, {"frequency_cm-1": 491, "symmetry": "Bg", "relative_intensity": null, "raman_active": true, "kinetic_energy": "N 97%"}, {"frequency_cm-1": 496, "symmetry": "Bu (⊥ b)", "relative_intensity": 21, "raman_active": false, "kinetic_energy": "N 97%"}, {"frequency_cm-1": 509, "symmetry": "Bg", "relative_intensity": null, "raman_active": true, "kinetic_energy": "N 92%"}, {"frequency_cm-1": 541, "symmetry": "Bu (⊥ b)", "relative_intensity": 81, "raman_active": false, "kinetic_energy": "N 78%, Nb 20%", "motion": "stretches Nb–N"}, {"frequency_cm-1": 596, "symmetry": "Au (∥ b)", "relative_intensity": 100, "raman_active": false, "kinetic_energy": "N 80%, Nb 19%", "motion": "stretches Nb–N"}, {"frequency_cm-1": 601, "symmetry": "Bg", "relative_intensity": null, "raman_active": true, "kinetic_energy": "N 94%", "motion": "stretches Nb–N"}, {"frequency_cm-1": 609, "symmetry": "Ag", "relative_intensity": null, "raman_active": true, "kinetic_energy": "N 90%", "motion": "stretches Nb–N"}, {"frequency_cm-1": 743, "symmetry": "Au (∥ b)", "relative_intensity": 4, "raman_active": false, "kinetic_energy": "N 100%", "motion": "stretches Nb–N"}, {"frequency_cm-1": 759, "symmetry": "Ag", "relative_intensity": null, "raman_active": true, "kinetic_energy": "N 97%", "motion": "stretches Nb–N"}]}, "structure": {"cell": {"a": 10.343, "b": 6.724, "c": 5.949, "beta": 116.94}, "sites": [["Ca", "8f", 0.1672, 0.0837, 0.0798], ["Nb", "4e", 0, 0.4195, 0.25], ["N", "4e", 0, 0.1332, 0.25], ["N", "8f", 0.1416, 0.4385, 0.0617]], "relaxed_in": "r²SCAN", "starting_structure": "a guess, made by putting other elements into another crystal's structure, and relaxing or resizing it with learned potentials"}, "ground_state": {"method": "r²SCAN", "program": "dft", "energy_above_hull_meV_per_atom": 17, "magnetic_order": "none"}, "notes_on_the_results": {"notes": ["The second strongest line, at 14i cm⁻¹, is 97% as strong as the strongest, so a small error could make them change places.", "The Born charges, as means over directions and each element's atoms, are 2.39 for Ca, 4.90 for Nb and −3.22 for N. A line's dipole needn't follow from the mean Born charges, since their principal values run from 1.93 to 3.02 for Ca, from 3.20 to 7.53 for Nb and from −4.93 to −1.55 for N.", "The lowest vibration at Γ, at 14i cm⁻¹, is too near zero to tell whether the crystal would distort.", "The remaining notes are on the crystal's structure and ground state.", "The crystal lies 17 meV per atom above another structure of this formula, one from our own calculations in space group Cc."]}, "run_times": {"this_property": ["r²SCAN DFPT Γ-point phonons, permittivity and Born charges with their ground state (12 atoms, 80 k-points, further k-points of its own for the field's response): 27 s on 16 vCPUs (AMD EPYC).", "r²SCAN DFPT Γ-point phonons with their ground state (12 atoms, 7×7×7 k-mesh): 53 s on 16 vCPUs (AMD EPYC).", "Together these used 21 vCPU-minutes."]}}